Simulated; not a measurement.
{"formula": "BaGe(IO3)6", "space_group": "R3", "property": "orbital make-up of the electronic states", "method": {"name": "r²SCAN, with Löwdin's projections of the states", "program": "our DFT code", "known_error": "In our tests on 61 crystals, our DFT code and VASP agreed within 0.05 eV on a centre and 1 point on a share nine times in ten, but another choice of orbitals often changes a share by 10 to 60% of itself, and typically moves a centre by 0.1 eV, or by 0.3 for an early metal's d and 0.7 for a metal's p."}, "notes": ["Our DFT code projects the states on free atoms' orbitals, made orthogonal by Löwdin's method, and our own script averages over energy, so counts and shares are approximate.", "A shell's centre is the mean energy of the middle 80% of its filled states, over all its element's atoms, and its marks are the means around their 10% and 90% points. Its count includes its share of the bonds, so a formally empty shell has one too.", "What a shell has below the lowest energy that is counted, as in the 2s bands of N, O and F, is left out, so its count can be short.", "Energies are from the valence-band top, and states are counted down to −12 eV, or −17 for Ba 5p and Ge 4s. A shell may have gaps between its marks, so its centre is a mean and needn't be a level. Weight in a distant band can pull a mark far out, and the centre too.", "The shares of the highest filled and the lowest empty state are means over any states that are degenerate with them. Those within 0.3 eV can differ, since a flatter band nearby can outweigh that state.", "The rest of the states lies in shells that aren't named, such as most elements' outer s, or in no orbital, as between the atoms. Most metals' empty p shells aren't projected on, so their neighbours' counts and shares take in part of that weight.", "The empty d shell of Ba is projected on for the shares, and not for the counts.", "The d shell of Ba is wide enough to take in part of the neighbours' states, so its weight in the filled states can be too high.", "These states are calculated without spin–orbit coupling, which would split Ba 5p and I 5p.", "The remaining notes are on the crystal's structure and ground state.", "The gap in r²SCAN is typically 20 to 30% too narrow, by our tests."], "values": {"filled_shells": {"Ba 5p": {"electrons_per_atom": 6.0, "centre_eV": -10.43, "lower_mark_eV": -11.0, "upper_mark_eV": -9.8}, "Ge 4s": {"electrons_per_atom": 0.6, "centre_eV": -8.47, "lower_mark_eV": -11.6, "upper_mark_eV": -4.3}, "Ge 4p": {"electrons_per_atom": 1.0, "centre_eV": -5.43, "lower_mark_eV": -9.0, "upper_mark_eV": -2.5}, "I 5p": {"electrons_per_atom": 2.2, "centre_eV": -5.07, "lower_mark_eV": -7.8, "upper_mark_eV": -2.1}, "O 2p": {"electrons_per_atom": 4.9, "centre_eV": -2.35, "lower_mark_eV": -6.0, "upper_mark_eV": -0.5}}, "shares_within_0.3_eV_of_the_valence_band_top_percent": {"O 2p": 85, "I 5p": 5, "the rest": 10}, "shares_within_0.3_eV_of_the_conduction_band_bottom_percent": {"I 5p": 55, "O 2p": 30, "Ba 5d": 1, "the rest": 14}, "shares_of_the_highest_filled_state_percent": {"O 2p": 82, "I 5p": 6, "the rest": 12}, "shares_of_the_lowest_empty_state_percent": {"I 5p": 56, "O 2p": 29, "Ge 4p": 1, "the rest": 14}}, "structure": {"cell": {"a": 11.196, "c": 11.206}, "sites": [["Ba", "3a", 0, 0, -0.0109], ["Ge", "3a", 0, 0, 0.3416], ["I", "9b", 0.022, 0.6093, 0.1121], ["I", "9b", 0.0749, 0.3567, 0.897], ["O", "9b", 0.0539, 0.4818, 0.7006], ["O", "9b", 0.0636, 0.525, 0.4603], ["O", "9b", 0.0739, 0.1579, 0.4381], ["O", "9b", 0.1451, 0.762, 0.307], ["O", "9b", 0.1533, 0.0748, 0.2333], ["O", "9b", 0.1957, 0.7966, 0.5529]], "relaxed_in": "r²SCAN", "starting_structure": "a guess, made by putting other elements into another crystal's structure, and relaxing or resizing it with learned potentials"}, "ground_state": {"method": "r²SCAN", "program": "our DFT code", "energy_above_hull_meV_per_atom": 3, "magnetic_order": "none"}, "notes_on_the_results": {"notes": ["The highest energy at which Ba 5p holds most of the states is −10.13 eV, and the next band begins 1.60 eV above that."]}, "run_times": {"this_property": ["Our DFT code, r²SCAN single point with density of states, 2 runs (26 atoms, 4×4×4 k-mesh, 8×8×8 k-mesh for the density of states): 2.2 to 2.8 min each on 16 vCPUs (Intel Xeon).", "Of these, the runs added for the analysis of the shells (methods run: r²SCAN) used 36 vCPU-minutes.", "Of these, the runs added for the analysis of the band edges (methods run: r²SCAN) used 44 vCPU-minutes.", "A calculation may also rest on runs that weren't added for it."]}}